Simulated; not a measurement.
{"formula": "Ra2CeS4", "space_group": "Pbam", "property": "effective masses", "method": {"name": "r²SCAN+rVV10 without spin–orbit coupling or phonons, as the bare bands' conductivity masses, averaged over each edge's carriers at 300 K", "program": "The DFT code and BoltzTraP2 26.3.1"}, "notes": ["A carrier's mass is the harmonic mean over directions.", "The distance to the next band is the least at one k-point, among the states within 0.1 eV of the edge.", "A density-of-states mass gives the effective density of states at 300 K, and can lie under the conductivity mass where a band isn't parabolic.", "Spin–orbit coupling on its heavy atoms can change the masses markedly.", "Values are capped at 50 mₑ. A heavier mass is only rough, and the interpolation's noise can make it far too light.", "Coordinates of k are in the reciprocal axes of the conventional cell.", "The remaining notes are on the crystal's structure and ground state.", "Nearly all the compounds of Ra from which the hull is built are copies of like elements' compounds, so a missing competing phase is likelier than usual.", "r²SCAN leaves the 4f electron of trivalent Ce at the Fermi level, which can make an insulator a metal. A partly filled 4f shell has several states in r²SCAN, and a calculation can end in one that is up to 0.1 eV per atom above the lowest.", "The gap in r²SCAN+rVV10 is typically 20 to 30% too narrow, by our tests.", "With spin–orbit coupling a gap in r²SCAN+rVV10 is usually too narrow, so it needn't be nearer the real one than the gap without."], "caution": "Some of these results are doubtful; see the notes after them.", "structure": {"cell": {"a": 7.912, "b": 12.584, "c": 4.397}, "sites": [["Ra", "4g", 0.0768, 0.3206, 0], ["Ce", "2b", 0, 0, 0.5], ["S", "4g", 0.2092, 0.0519, 0], ["S", "4h", 0.1336, 0.8062, 0.5]], "relaxed_in": "r²SCAN+rVV10", "starting_structure": "a guess, made by putting other elements into another crystal's structure, with its cell estimated from like compounds, by learned potentials and a fit to DFT's volumes"}, "values": {"electron_mass_mₑ": "over 50", "electron_masses_by_direction_mₑ": {"along c": 24, "along a": "over 50", "along b": "over 50"}, "electron_density_of_states_mass_mₑ": 37, "effective_density_of_conduction_states_at_300_K_per_cm3": 5.7e+21, "conduction_bottom_at": "zone-boundary point k = (0.5, 0.5, 0.5)", "distance_to_the_next_conduction_band_eV": 0.0, "hole_mass_mₑ": 3.1, "hole_masses_by_direction_mₑ": {"along b": 2.3, "along c": 3.1, "along a": 4.5}, "hole_density_of_states_mass_mₑ": 3.8, "effective_density_of_valence_states_at_300_K_per_cm3": 1.9e+20, "valence_top_at": "Γ", "distance_to_the_next_valence_band_eV": 0.0}, "ground_state": {"method": "r²SCAN+rVV10", "program": "dft", "energy_above_hull_meV_per_atom": 15, "magnetic_order": "none"}, "notes_on_the_results": {"notes": ["The conduction band comes within 0.02 eV of its bottom at Γ too.", "Electrons, whose edge lies at the zone-boundary point k = (0.5, 0.5, 0.5): 23.7 mₑ along c, 230 along a and 250 along b, with a harmonic mean of 59. Their band comes within 0.02 eV of that edge at Γ, where the gap counts as direct. Their density-of-states mass, with all bands and valleys, is 37.2 mₑ. Two bands meet at the edge, to within 5 meV.", "HSE06 puts a band edge in another valley, so the masses may differ from these.", "The conduction band may be cerium's 4f, which r²SCAN misplaces.", "The remaining notes are on the crystal's structure and ground state.", "Its Ce comes out tetravalent, with no moment, which is doubtful in a compound without N, O, F or Cl: in our tests Ce was trivalent in all 30 such compounds that had a gap and a measured structure, though most of their formulas ask for that. So the real crystal, if it exists, may have moments on Ce, and then a narrower gap or none, whatever the method's usual error."], "on_the_method": {"known_error": "We have no test on bands as narrow as its electrons' and holes', whose masses depend strongly on the functional, and whose real carriers often hop as small polarons."}}, "run_times": {"this_property": ["r²SCAN+rVV10 single point with band energies, 6 runs (14 atoms, 30 k-points): from 32 s (bands at 36 k-points) to 2.8 min (bands at 320 k-points) on 16 vCPUs (Intel Xeon), summing to 8.2 min.", "r²SCAN+rVV10 single point with band energies (14 atoms, 30 k-points, bands at 1 k-point): 53 s on 4 vCPUs (Intel Xeon).", "BoltzTraP2, band interpolation and Boltzmann transport (14 atoms, 22 bands, 498 irreducible k-points): 13 s on 4 vCPUs (AMD EPYC).", "Together these used 2.3 vCPU-hours."]}}